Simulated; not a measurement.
{"reaction": "MoOCl4 + SiCl3 → MoOCl3 + SiCl4", "what": "Abstraction in the gas: SiCl3 takes Cl from Mo.", "about": "One reaction of two uncharged molecules in the gas. The first is a precursor for atomic layer or chemical vapour deposition, a fragment of one or the product of its earlier exchanges, and the other a co-reactant, etchant, by-product or radical that it may meet. Such reactions run where doses overlap, and are only analogues of those on a surface. The reaction was listed by rule, so the same pair may react faster in another way, and its molecules may never have been made. Each is taken as a monomer, though some, such as BH3 and many of Al's, dimerise. Formulas show which atoms are joined, and no multiple bonds.", "method": {"program": "PySCF 2.15.1, in Gaussian basis sets with density fitting. Elements beyond Kr have scalar-relativistic core potentials, and lighter ones no relativity.", "search": "The learned potential OrbMol-v2 searched each molecule's shapes, conformers and spins. It sought the path from random guesses with the bonds half made, and by drawing the free molecules together, and followed each saddle down on both sides. Isomers of one complex are taken to interconvert freely.", "structures": "The lowest few forms of each molecule and the lowest path's saddles were relaxed in ωB97X-D3(BJ), in def2-TZVP with def2-SVP on C and H. So were that path's intermediates, and the reactants' complex and the deepest one where the potential binds them by over 34 kJ/mol, in one whole spin. That functional also gave the harmonic vibrations (by finite differences), the dipoles, the Mayer bond orders and the Hirshfeld charges, whose free atoms are spherical, spin-restricted Hartree–Fock ones.", "energies": "Single points on those structures in def2-TZVPD, with no counterpoise correction. ωB97M-V is the main method, and each molecule has the spin that is lowest in it. Open shells are unrestricted, and so is a singlet saddle, pair's complex or molecule with a partly filled d shell, where ωB97X-D3(BJ) finds that lower. Those states were tested for stability only in that functional, from which the others start. The d⁰ molecules of Cr, Ru and Os were tested too, unless a doubt says otherwise, but are taken as open shells only where all four functionals prefer that by 8 kJ/mol or more, since exact exchange favours it. Other singlet molecules are restricted and untested. r²SCAN has no exact exchange, and usually puts barriers too low. Spin–orbit coupling is left out, but for the levels of free O, OH and halogen atoms, which are from separate first-order PBE0 runs in our DFT code.", "CCSD(T)": "On restricted Hartree–Fock orbitals with a frozen core, in def2-TZVPP, plus MP2's change on going to def2-QZVPP. It isn't extrapolated to a complete basis. Transition metals' outer s and p shells, and the d shells of Ga to Br and In to I, are correlated in these valence bases with no counterpoise correction, which overbinds their saddles and complexes (by up to 26 kJ/mol, or 39%, in a few tests in MP2).", "thermal_terms": "Ideal gases at 1 bar, of rigid rotors with unscaled harmonic vibrations, each in one conformer. The entropy of modes under about 100 cm⁻¹ is damped by Grimme's formula. All the methods share these terms.", "rates": "Transition-state theory from the free reactants over each saddle, with Eckart's tunnelling. That is in series with their meeting, as hard spheres 5 Å across, and with the products' parting, by detailed balance with such a meeting (or for a single product, with its falling apart at kT/h). They're forward rates, in the limit of high pressure, with any complex in a steady state. An error of 10 kJ/mol changes one eightfold at 300 °C. The shared entropies' error can be tenfold too, and isn't in the spread."}, "known_errors": ["Against measurements on small molecules, ωB97M-V missed three of our five marks. Its reaction enthalpies are off by 7 kJ/mol on average (8%) in 27 cases with no transition metal, which passed, and by 20 (24%) in 14 with one, which missed. Its 16 rates of abstraction are off threefold on average, which passed. Its 12 other rates are off twentyfold, and their changes between like cases by 106%, which missed. The worst are its only two of transition metals: Ti(NMe2)4 with NH3 is ten million times too slow, for no known reason, and Fe(CO)4 with H2, which changes spin, 20,000 times too fast. Its 20 activation energies are off by 7 kJ/mol (42%), which missed. In that order CCSD(T), which lacks that Ti case, is off by 6%, 16%, elevenfold, eightfold and 21%. Four more cases have no calculated rate. Nearly all the rates are of silanes and germanes, and none is of Mo, W, Ru, Rh or Ir, nor of an exchange between centres, a silylation, an addition to an oxo or a transfer of O.", "In 47 random cases with a rate, most of them small, a separate search from other random starts gave one over ten times higher in 1 (2%), by 300,000 times, and over ten times lower in 2.", "DFT refines only the potential's lowest saddle for a stage, unless that fails. "], "molecules": {"MoOCl4": {"spin": "singlet", "reacting_bonds": ["Mo–Cl 2.27 Å, order 1.09"], "charges_e": ["Mo +0.82"], "dipole_D": 0.01, "symmetry_number": 4}, "SiCl3": {"spin": "doublet", "dipole_D": 0.59, "symmetry_number": 3}, "MoOCl3": {"spin": "doublet", "charges_e": ["Mo +0.76"], "dipole_D": 0.93, "symmetry_number": 1}, "SiCl4": {"spin": "singlet", "reacting_bonds": ["Si–Cl 2.02 Å, order 1.25"], "charges_e": ["Si +0.34"], "dipole_D": 0.01, "symmetry_number": 12}}, "reaction_enthalpy_at_298_K_kJ_mol": {"ωB97M-V": -285.5, "PW6B95-D3(BJ)": -250.5, "PBE0-D3(BJ)": -244.9, "r²SCAN-D4": -211.7, "CCSD(T)": -261.2, "range": "73.8 kJ/mol, 29% of their mean size", "signs": "agree"}, "of_which_zero_point_kJ_mol": 0.8, "reaction_entropy_at_298_K_J_mol_K": 7.4, "ωB97M-V_reaction_free_energy_at_1_bar_kJ_mol": {"100 °C": -288.0, "200 °C": -288.4, "300 °C": -288.6, "400 °C": -288.8}, "paths": [{"whole_spin": "doublet", "tries": 80, "path": "The lowest found. A lower one may exist.", "stages": [{"no_barrier": "On the potential the free reactants can fall together into the products' complex with no barrier. ωB97X-D3(BJ) single points at 19 places on that approach, from +6 to -299 kJ/mol over those molecules in their lowest spins, show none over 4 kJ/mol, though one between two of them wouldn't show, and that functional and basis tend to bind more than ωB97M-V does."}]}], "rates": {"no_saddle": "The methods enter only by the reaction's free energy, so their agreement says nothing of the rate's error.", "°C": [100, 200, 300, 400], "log10_rate_constant_cm3_per_molecule_and_s": {"hard spheres": [-9.6, -9.6, -9.5, -9.5]}, "ωB97M-V_log10_chance_per_collision": [0.0, 0.0, 0.0, 0.0], "ωB97M-V_limited_at_300_°C_by": "the reactants' meeting, so this is only a ceiling, and the need to line up can make the real rate far lower"}, "run_times": ["search over shapes, conformers and spins, with the learned potential OrbMol-v2, 4 runs (4 to 6 atoms): 10 to 31 s each on 4 vCPUs (AMD EPYC, Intel Xeon).", "ωB97X-D3(BJ) relaxations and vibrations, and single points in four functionals, in PySCF, 2 runs (5 to 6 atoms): 105 to 326 s each on 8 vCPUs (AMD EPYC).", "ωB97X-D3(BJ) relaxations and vibrations, and single points in four functionals, in PySCF (4 atoms): 217 s on 4 vCPUs (AMD EPYC).", "ωB97X-D3(BJ) relaxations and vibrations, and single points in four functionals, in PySCF (5 atoms): 859 s on 16 vCPUs (AMD EPYC).", "search for a reaction's path, with the learned potential OrbMol-v2 (10 atoms): 196 s on 16 vCPUs (AMD EPYC).", "ωB97X-D3(BJ) single points along a path, in PySCF (10 atoms): 2,434 s on 16 vCPUs (AMD EPYC).", "CCSD(T) in a triple-zeta basis, and MP2 in that and a quadruple-zeta one, in PySCF, 3 runs (4 to 6 atoms): 164 to 504 s each on 8 vCPUs (AMD EPYC).", "CCSD(T) in a triple-zeta basis, and MP2 in that and a quadruple-zeta one, in PySCF (5 atoms): 1,049 s on 16 vCPUs (AMD EPYC)."]}